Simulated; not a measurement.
{"property": "ideal tensile strength", "host": "NiAl", "host_structure": "B2", "load": "tension along [2 1 0]", "series": ["Ideal strengths of B2 NiAl", "The ideal strength of B2 crystals in tension along [2 1 0]"], "definition": "The crystal is stretched along [2 1 0], which is z, with its atoms and the other five stresses relaxed. The x axis is along [0 0 1]. The ideal strength is the first peak of the true stress against the engineering strain, along a path that keeps the cell's periodicity and the symmetry that the load leaves. It is an upper bound for a crystal with no defects, and real ones usually fail far below it.", "method": "r²SCAN, PBEsol and RPBE each relaxed the crystal and followed its own path, in VASP 6.6.1 (a patched build), in a cell of 2 atoms with 6,750 k-points and Methfessel–Paxton smearing of 0.2 eV. All values are from plane waves to 600 eV and the PAW datasets Ni_sv_GW and Al. Stresses were corrected for the basis's Pulay stress. An optimiser of ours relaxed whatever the load's symmetry leaves free, until what was left should change the stress by about 1% or 0.02 GPa, though a point, even the peak, can be some 6% high where the crystal is about to give way. The highest point was then nudged, within that symmetry, and relaxed again more tightly. A fall of under 2% or 0.12 GPa isn't counted as a peak. The peak is the highest calculated point, so its strain can be off by half a step, and its stress can be about 2% low. The runs had no spin, and at the highest stress a start from parallel moments found no lower state. r²SCAN's path was tested near its highest stress, and further back if it was unstable there. The test took the phonons by finite displacements (Phonopy), at the 16 wavevectors of a supercell of 32 atoms with 192 k-points, and long waves in every direction from the elastic constants under that stress. It misses instabilities at other wavevectors, and any that has healed by that strain. Wavevectors are in the conventional cell's reciprocal vectors. There is no spin–orbit coupling, zero-point motion or temperature.", "known_errors": "On the cases calculated so far, the main method missed its check against published measurements, most of them taken from abstracts or at second hand: the limit in tension should be at least the strength of the best whiskers, nanowires and sheets, and was 2.4 times that at the median of 31 axes. But it was over 10% below in 5, mostly fcc metals along [1 1 0], whose measurements are themselves doubtful. Over all, the order was right in 84% of the pairs whose measurements differ by over 30%. In a sample of cases, a finer k-mesh with less smearing moved most peaks by under 1%, but several metals' by up to 7%. Where a curve pauses, the mesh can also decide whether that pause counts as the first peak, and so change the value severalfold. Single points in a second code, our DFT code, on the same structures gave most peak stresses within 2%, and all over 1 GPa within 6%. A metal's first slope is less certain than its peak. ", "peak_stress_GPa": {"r2SCAN": 26.2, "PBEsol": 24.5, "RPBE": 20.6}, "agreement": "The methods span 5.6 GPa, or 24% of their mean size.", "strain_at_the_peak_percent": {"r2SCAN": 40.0, "PBEsol": 40.0, "RPBE": 37.5}, "how_the_path_ends": {"r2SCAN, PBEsol and RPBE": "The stress passes through a smooth peak."}, "earlier_instability": "In r²SCAN the path becomes unstable at about 28.3% strain and 22.2 GPa, which is 85% of its highest stress, by a soft phonon at q = (0.5, 0, 0.5). Beyond that the crystal would leave this path. It may fail there, or turn into a less symmetric form that carries more, which wasn't followed.", "peak_stress_over_modulus_under_this_load_r2SCAN": 0.155, "unstrained_crystal": {"space_group": "Pm-3m (221)", "conventional_cell_to_which_the_indices_refer": {"r2SCAN": {"a_ang": 2.86}, "PBEsol": {"a_ang": 2.864}, "RPBE": {"a_ang": 2.916}}, "modulus_under_this_load_from_the_elastic_constants_r2SCAN_GPa": 169, "the_same_from_a_parabola_through_the_path's_first_three_points_r2SCAN_GPa": 169, "structure_r2SCAN": {"cell_ang": [[0.0, 1.279, 2.558], [0.0, -2.558, 1.279], [2.86, 0.0, 0.0]], "atoms_ang": ["Ni 0.000 0.000 0.000", "Al 1.430 -0.640 1.919"]}}, "path_r2SCAN": {"columns": ["strain_percent", "stress_GPa", "energy_meV_per_atom", "volume_change_percent", "strain_along_x_percent", "strain_along_y_percent", "the_Ni–Ni_bond_that_stretches_most_ang"], "rows": ["0.0 | 0.01 | 0.0 | 0.0 | 0.0 | 0.0 | 2.86", "1.0 | 1.59 | 0.6 | 0.3 | -0.6 | -0.1 | 2.891", "2.5 | 3.57 | 3.4 | 0.8 | -1.3 | -0.4 | 2.939", "5.0 | 6.45 | 12.4 | 1.5 | -2.4 | -0.9 | 3.022", "7.5 | 8.56 | 25.7 | 2.1 | -3.5 | -1.5 | 3.108", "10.0 | 10.1 | 41.9 | 2.7 | -4.6 | -2.1 | 3.195", "12.5 | 11.6 | 60.3 | 3.2 | -5.6 | -2.8 | 3.281", "15.0 | 12.9 | 80.5 | 3.8 | -6.5 | -3.5 | 3.364", "17.5 | 14.4 | 102.8 | 4.4 | -7.3 | -4.1 | 3.446", "20.0 | 15.5 | 127.0 | 5.0 | -8.1 | -4.8 | 3.528", "22.5 | 17.7 | 153.3 | 5.9 | -8.7 | -5.4 | 3.6", "25.0 | 19.5 | 182.4 | 6.6 | -9.2 | -6.0 | 3.671", "27.5 | 21.6 | 214.4 | 7.7 | -9.5 | -6.6 | 3.734", "30.0 | 23.4 | 249.0 | 8.8 | -9.7 | -7.2 | 3.793", "32.5 | 24.7 | 285.7 | 10.0 | -9.9 | -7.8 | 3.848", "35.0 | 25.7 | 323.8 | 11.1 | -10.1 | -8.4 | 3.904", "37.5 | 26.1 | 362.5 | 12.3 | -10.2 | -9.0 | 3.956", "40.0 | 26.2 | 401.3 | 13.5 | -10.3 | -9.6 | 4.01", "42.5 | 25.9 | 439.8 | 14.7 | -10.3 | -10.2 | 4.06", "45.0 | 25.2 | 477.1 | 15.7 | -10.4 | -10.9 | 4.111"]}, "tests_of_stability_r2SCAN": {"columns": ["strain_percent", "lowest_phonon", "stiffness_of_the_softest_long_wave_GPa"], "rows": ["22.5 | 3.14 THz at q = (0.5, 0, 0.5) | 28.9", "27.5 | 1.30 THz at q = (0.5, 0, 0.5) | 10.5", "30.0 | 1.89i THz at q = (0.5, 0, 0.5) | 2.1", "35.0 | 3.70i THz at q = (0.5, 0, 0.5) | -14.1"]}, "path_PBEsol_strain_percent_and_stress_GPa": "0.0 0.03; 1.0 1.52; 2.5 3.46; 5.0 6.01; 7.5 8.01; 10.0 9.77; 12.5 11.1; 15.0 12.6; 17.5 14.1; 20.0 15.4; 22.5 17.3; 25.0 19.0; 27.5 20.9; 30.0 22.3; 32.5 23.4; 35.0 24.2; 37.5 24.4; 40.0 24.5; 42.5 24.1; 45.0 23.5", "path_RPBE_strain_percent_and_stress_GPa": "0.0 -0.01; 1.0 1.29; 2.5 2.93; 5.0 5.14; 7.5 6.88; 10.0 8.27; 12.5 9.46; 15.0 10.8; 17.5 12.1; 20.0 13.3; 22.5 14.8; 25.0 16.3; 27.5 17.8; 30.0 19.0; 32.5 19.8; 35.0 20.4; 37.5 20.6; 40.0 20.5; 42.5 20.1", "at_the_highest_stress_r2SCAN": {"space_group": "P2/m (10)", "stresses_xx_yy_zz_yz_xz_xy_GPa_tension_positive": [-0.03, 0.0, 26.2, 0.02, 0.0, 0.0], "bonds_in_the_cell_with_their_lengths_unstrained_and_here_ang": ["1 Ni–Ni: 2.86 to 4.01", "1 Al–Al: 2.86 to 4.01", "4 Ni–Al: 2.48 to 2.92", "4 Ni–Al: 2.48 to 2.51", "1 Ni–Ni: 2.86 to 2.64", "1 Al–Al: 2.86 to 2.64", "1 Ni–Ni: 2.86 to 2.57", "1 Al–Al: 2.86 to 2.57"], "structure": {"cell_ang": [[0.0, 1.156, 3.839], [0.0, -2.312, 1.276], [2.566, 0.0, 0.0]], "atoms_ang": ["Ni 0.000 0.000 0.000", "Al 1.283 -0.578 2.558"]}}, "run_times": ["r²SCAN relaxation of the crystal, in VASP (2 atoms): 230 s on 16 vCPUs (AMD EPYC).", "r²SCAN relaxations along the path, in VASP, 3 runs (2 atoms): 1,219 to 1,333 s each on 16 vCPUs (AMD EPYC, Intel Xeon).", "r²SCAN single point at the peak, and a trial of moments, in VASP (2 atoms): 689 s on 16 vCPUs (AMD EPYC).", "r²SCAN phonons and stiffness of the unstrained crystal, in VASP (32 atoms): 2,996 s on 32 vCPUs (AMD EPYC).", "r²SCAN phonons and stiffness of the strained crystal, in VASP, 4 runs (32 atoms): 10,457 to 17,808 s each on 32 vCPUs (AMD EPYC, Intel Xeon).", "PBEsol relaxation of the crystal, in VASP (2 atoms): 21 s on 16 vCPUs (AMD EPYC).", "PBEsol relaxations along the path, in VASP, 2 runs (2 atoms): 231 to 1,203 s each on 16 vCPUs (AMD EPYC).", "RPBE relaxation of the crystal, in VASP (2 atoms): 35 s on 16 vCPUs (AMD EPYC).", "RPBE relaxations along the path, in VASP, 2 runs (2 atoms): 125 to 1,227 s each on 16 vCPUs (AMD EPYC)."]}